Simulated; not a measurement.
{"material": "P3₁21 BiPO₄(0001) on P6₃mc InN(0001)A", "family": "junctions of semiconductors and insulators", "design": {"substrate": "InN", "film": "BiPO4", "fit": 1}, "method": "One abrupt interface between two stoichiometric slabs in vacuum, at 0 K, with the film strained to the substrate. Indices are on the axes of each space group's standard setting. Each crystal was relaxed beforehand in r²SCAN+rVV10 in VASP. The learned potential PET-MAD ranked its faces and endings, and with D3 chose the arrangement, and but for magnetic metals and some other magnets set the film's thinning and inner displacements and each slab's far face, which DFT holds as they are. r²SCAN+rVV10 in our DFT code (PAW, 480 eV, dipole correction) relaxed up to 6 Å on each side of the interface, and the same atoms of each slab alone, for up to three pairs of endings. The values are those of the pair with the highest work of separation less the cost of its two cuts, which is the potential's less what the bare slabs gain in DFT. Band edges are those of the unstrained bulk crystals in HSE06, plus any spin–orbit shift, lined up by the atoms' potentials in each slab's middle, and followed to the interface along any field there. The spin–orbit shifts of InN and BiPO₄ are HSE06's own, on that build. They're how far the whole zone's edges move, against the mean potential, when the coupling is turned on. A bare slab's levels follow its field only until a band edge reaches the Fermi level, but the dipole follows it all the way, as the joined cell's levels do.", "check_against_measurements": {"summary": "The valence offsets were compared with published measurements on 103 pairs, whatever face was measured, and the conduction offsets on 40, many of them derived from measured gaps. They were 0.91 and 0.93 eV off (root mean square). Half of the valence offsets were within 0.38 eV, but 19 missed by over 1 eV, and the worst by 3.9 eV. Sorted afterwards, those with a face that is said to be made neutral by a partly filled plane, or with a warning of a field, did no better than predicting no change, and those with a gap of over 6 eV were about 1.2 eV off. The work and the dipole are unchecked. About a fifth of the library was added after this comparison: most of its magnets, ordered alloys and semimetals, every crystal of over 24 atoms, and those with Pr, Nd or a noble gas.", "properties": {"valence offset": {"bar": "missed, with a mean error in a change of 0.92 eV, against a bar of 0.35 and 1.76 for predicting no change", "least_change_taken_as_resolved": "0.95 eV"}, "conduction offset": {"bar": "missed, with a mean error in a change of 0.70 eV, against a bar of 0.35 and 1.42 for predicting no change", "least_change_taken_as_resolved": "0.95 eV"}}}, "warnings": ["Nothing tests how far the two crystals would react in time, or whether this interface could be grown. Other faces, endings or oxygen contents can give very different values."], "caution": "Some of these results are doubtful; see the notes after them.", "substrate": {"formula": "InN", "space_group": "P6_3mc", "lattice_lengths_A": [3.54, 3.54, 5.723], "face": "(0001)A", "cells_in_the_ending": 4, "outer_planes_before_relaxing": "N, In₄ at 2.2 Å, N₄ at 2.9 Å", "on_the_relaxed_bare_face": "each element's outermost atom lies at a depth of 0.0 Å for N and 1.2 Å for In", "hse06_gap_eV": 0.68, "r2scan_rvv10_gap_without_spin_orbit_coupling_eV": 0.04, "spin_orbit_coupling_included": true, "bare_ionisation_energy_eV": null, "bare_electron_affinity_eV": null}, "film": {"formula": "BiPO4", "space_group": "P3_121", "lattice_lengths_A": [6.953, 6.953, 6.444], "face": "(0001)", "cells_in_the_ending": 2, "outer_planes_before_relaxing": "BiO₄, P₂ at 1.1 Å, Bi₂O₆ at 2.1 Å, O₂ at 2.4 Å", "on_the_relaxed_bare_face": "each element's outermost atom lies at a depth of 0.0 Å for O, 0.3 Å for Bi and 0.9 Å for P", "note": "The lattice lengths are the unstrained crystal's, and the bare levels the strained film's.", "hse06_gap_eV": 4.91, "r2scan_rvv10_gap_without_spin_orbit_coupling_eV": 4.89, "spin_orbit_coupling_included": true, "bare_ionisation_energy_eV": 8.76, "bare_electron_affinity_eV": 3.85}, "fit": "2 cells of BiPO₄(0001) on 8 of InN(0001)A, with [1-210] along [11-20], in 86.8 Å² and 236 atoms; the film is strained by +1.8% and +1.8% in the plane and −0.4% along its normal", "values": {"valence_offset_eV": -1.15, "conduction_offset_eV": 3.08, "work_of_separation_J_per_m2": 1.68, "shortest_distance_across_A": 2.13, "interface_dipole_eV": 1.3, "alignment": "straddling (type I), with the lower conduction edge in InN and the higher valence edge in InN"}, "standard_errors": {}, "definitions": {"valence_offset_eV": "The film's valence edge less the substrate's.", "conduction_offset_eV": "The film's conduction edge less the substrate's.", "work_of_separation_J_per_m2": "The energy to part the interface into two relaxed slabs, with the film still strained.", "shortest_distance_across_A": "The shortest distance between an atom of the substrate and one of the film.", "interface_dipole_eV": "How far joining raises the film's levels against the substrate's, from where a common vacuum level puts them."}, "search": ["the learned potential PET-MAD, with D3's dispersion, relaxed 32 placings of 2 pairs of endings, and has a work of separation of 1.62 J/m² for this one", "InN(0001)A is made neutral by a partly filled outer plane, and ends, before relaxing and in 4 cells of its face, in N, In₄ at 2.2 Å, N₄ at 2.9 Å", "BiPO₄(0001) is made neutral by a partly filled outer plane, and ends, before relaxing and in 2 cells of its face, in BiO₄, P₂ at 1.1 Å, Bi₂O₆ at 2.1 Å, O₂ at 2.4 Å", "BiPO₄ is chiral, and the search may have laid it in either hand"], "other_endings": ["in the same DFT with InN ending in In₃, N₄ at 0.7 Å, In₄ at 2.9 Å, which ranks 0.27 J/m² behind: valence offset −1.00 eV, conduction offset +3.23 eV, dipole +2.76 eV and work of separation 1.73 J/m², with O–In nearest across (its joined cell's furthest atom, of Bi, moved 2.69 Å; less sure, for a field in a slab, next to no gap in the joined cell, states deep in a bare slab's gap, a rearranged joined cell, a rearranged bare slab and the start of a reaction or of mixing)"], "bonding": "shortest distance across 2.13 Å (O–In, the film's atom first); contacts within 1.17 times their covalent radii and 0.7 Å of both atoms' shortest: O–In 4.6 per nm² at 2.13–2.32 Å, Bi–N 3.5 per nm² at 2.22–2.35 Å", "structure": {"cell_A": [[7.081, 0.0, 0.0], [0.0, 12.264, 0.0], [0.0, 0.0, 56.0]], "symbols": "N N N In In In In N N N N In In In In N N N N In In In In N N N N In In In In N N N N In In In In N N N N In In In In N N N N In In In In N N N N In In In In N N N N In In In In N N N N In In In In N N N N In In In In N N N N In In In In N N N N In In In In N N N N In In In In N N N N In In In In N N N N In In In In N Bi O O O O P P O O O O Bi Bi O O O O P P O O O O Bi Bi O O O O P P O O O O Bi Bi O O O O P P O O O O Bi Bi O O O O P P O O O O Bi Bi O O O O P P O O O O Bi Bi O O O O P P O O O O Bi Bi O O O O P P O O O O Bi Bi O O O O P P O O O O Bi", "substrate_atoms": 128, "positions_from_the_learned_potential_A": [[1.8, 5.08, 7.29], [3.54, 2.08, 7.29], [5.28, 5.09, 7.29], [5.12, 0.9, 7.9], [3.54, 4.08, 7.87], [1.97, 0.91, 7.91], [7.08, 4.3, 7.91], [5.32, 1.03, 10.06], [3.54, 4.09, 10.09], [1.76, 1.03, 10.06], [0.0, 4.07, 10.06], [1.79, 5.1, 10.74], [3.54, 2.06, 10.74], [5.29, 5.1, 10.74], [0.0, 2.04, 10.76], [1.77, 5.11, 12.91], [3.54, 2.04, 12.91], [5.31, 5.11, 12.91], [7.08, 2.04, 12.91], [5.31, 1.02, 13.6], [3.54, 4.09, 13.6], [1.77, 1.02, 13.6], [7.08, 4.09, 13.6], [5.31, 1.02, 15.77], [3.54, 4.09, 15.77], [1.77, 1.02, 15.77], [7.08, 4.09, 15.77], [1.77, 5.11, 16.46], [3.54, 2.04, 16.46], [5.31, 5.11, 16.46], [7.08, 2.04, 16.46], [1.77, 5.11, 18.63], [3.54, 2.04, 18.63], [5.31, 5.11, 18.63], [7.08, 2.04, 18.63], [5.31, 1.02, 19.33], [3.54, 4.09, 19.33], [1.77, 1.02, 19.33], [7.08, 4.09, 19.33], [5.31, 1.02, 21.49], [3.54, 4.09, 21.49], [1.77, 1.02, 21.49], [7.08, 4.09, 21.49], [1.77, 5.11, 22.19], [3.54, 2.04, 22.19], [5.31, 5.11, 22.19], [7.08, 2.04, 22.19], [1.75, 5.15, 24.35], [3.59, 2.03, 24.42], [5.3, 5.16, 24.34], [0.01, 2.06, 24.33], [5.41, 0.94, 25.01], [3.52, 4.15, 24.95], [1.75, 1.04, 25.02], [7.06, 4.12, 24.99], [5.49, 0.89, 27.22], [3.52, 4.12, 27.12], [1.79, 1.11, 27.23], [6.99, 4.14, 27.11], [1.71, 4.96, 27.99], [3.73, 2.05, 27.37], [5.26, 5.19, 27.75], [0.01, 2.23, 28.06], [1.32, 3.35, 29.6], [5.34, 11.22, 7.29], [0.0, 8.21, 7.29], [1.74, 11.22, 7.29], [1.58, 7.03, 7.9], [0.0, 10.22, 7.87], [5.51, 7.04, 7.91], [3.54, 10.44, 7.91], [1.78, 7.16, 10.06], [7.08, 10.22, 10.09], [5.3, 7.16, 10.06], [3.54, 10.2, 10.06], [5.33, 11.23, 10.74], [0.0, 8.2, 10.74], [1.75, 11.23, 10.74], [3.54, 8.17, 10.76], [5.31, 11.24, 12.91], [-0.0, 8.18, 12.91], [1.77, 11.24, 12.91], [3.54, 8.18, 12.91], [1.77, 7.15, 13.6], [7.08, 10.22, 13.6], [5.31, 7.15, 13.6], [3.54, 10.22, 13.6], [1.77, 7.15, 15.77], [7.08, 10.22, 15.77], [5.31, 7.15, 15.77], [3.54, 10.22, 15.77], [5.31, 11.24, 16.46], [-0.0, 8.18, 16.46], [1.77, 11.24, 16.46], [3.54, 8.18, 16.46], [5.31, 11.24, 18.63], [-0.0, 8.18, 18.63], [1.77, 11.24, 18.63], [3.54, 8.18, 18.63], [1.77, 7.15, 19.33], [7.08, 10.22, 19.33], [5.31, 7.15, 19.33], [3.54, 10.22, 19.33], [1.77, 7.15, 21.49], [7.08, 10.22, 21.49], [5.31, 7.15, 21.49], [3.54, 10.22, 21.49], [5.31, 11.24, 22.19], [-0.0, 8.18, 22.19], [1.77, 11.24, 22.19], [3.54, 8.18, 22.19], [5.31, 11.2, 24.32], [0.02, 8.13, 24.36], [1.75, 11.27, 24.33], [3.5, 8.14, 24.37], [1.76, 7.15, 25.25], [0.01, 10.18, 24.99], [5.3, 7.21, 25.1], [3.51, 10.2, 24.98], [1.75, 7.09, 27.48], [0.01, 10.22, 27.1], [5.26, 7.23, 27.27], [3.45, 10.26, 27.09], [5.28, 11.05, 27.89], [6.96, 8.32, 28.18], [1.72, 11.28, 27.7], [3.54, 8.34, 28.16], [5.21, 9.39, 29.34], [6.5, 7.02, 48.54], [5.7, 9.02, 48.63], [2.9, 3.84, 48.45], [4.7, 11.35, 48.71], [1.27, 5.79, 48.49], [5.21, 10.29, 47.83], [1.87, 4.65, 47.64], [6.42, 10.71, 46.89], [2.79, 5.16, 46.45], [4.17, 9.81, 46.74], [0.76, 3.86, 46.93], [1.44, 10.16, 46.64], [4.48, 3.73, 46.79], [0.29, 7.81, 46.67], [3.65, 1.76, 46.57], [1.9, 12.24, 46.52], [5.59, 6.21, 46.72], [6.43, 7.04, 45.68], [2.79, 0.89, 45.66], [5.57, 7.96, 44.83], [1.91, 1.74, 44.72], [3.65, 0.04, 44.69], [0.12, 6.15, 44.71], [4.98, 10.18, 44.68], [1.37, 3.94, 44.63], [0.62, 10.07, 44.61], [4.03, 3.91, 44.56], [2.93, 9.37, 44.36], [6.37, 3.23, 44.42], [1.67, 9.65, 43.53], [5.15, 3.53, 43.56], [1.21, 8.43, 42.72], [4.75, 2.29, 42.72], [1.84, 10.79, 42.52], [5.38, 4.66, 42.52], [6.63, 6.95, 42.48], [3.09, 0.82, 42.48], [5.36, 9.23, 42.43], [1.82, 3.1, 42.43], [4.76, 11.61, 42.23], [1.22, 5.48, 42.23], [5.15, 10.36, 41.4], [1.61, 4.23, 41.4], [6.42, 10.65, 40.57], [2.88, 4.52, 40.57], [4.06, 9.98, 40.38], [0.52, 3.85, 40.38], [1.45, 9.94, 40.33], [4.99, 3.81, 40.33], [0.09, 7.71, 40.3], [3.63, 1.58, 40.3], [1.9, 12.11, 40.09], [5.44, 5.98, 40.09], [6.31, 6.95, 39.27], [2.77, 0.82, 39.27], [5.45, 7.91, 38.42], [1.91, 1.77, 38.42], [3.65, 0.07, 38.25], [0.11, 6.2, 38.25], [4.99, 10.08, 38.19], [1.45, 3.95, 38.19], [0.53, 10.05, 38.15], [4.07, 3.92, 38.15], [2.87, 9.39, 37.97], [6.41, 3.26, 37.97], [1.61, 9.67, 37.13], [5.15, 3.53, 37.13], [1.21, 8.43, 36.3], [4.75, 2.29, 36.3], [1.84, 10.79, 36.1], [5.38, 4.66, 36.1], [6.63, 6.95, 36.06], [3.09, 0.82, 36.06], [5.36, 9.23, 36.01], [1.82, 3.1, 36.01], [4.76, 11.61, 35.81], [1.22, 5.48, 35.81], [5.13, 10.35, 34.95], [1.59, 4.23, 34.98], [6.43, 10.61, 34.17], [2.84, 4.51, 34.13], [4.01, 9.98, 33.99], [0.45, 3.86, 34.0], [1.5, 9.94, 33.92], [5.0, 3.83, 33.99], [0.07, 7.65, 33.85], [3.54, 1.67, 33.95], [1.94, 12.09, 33.72], [5.44, 5.92, 33.54], [6.32, 6.93, 32.75], [2.78, 0.83, 32.92], [5.38, 7.87, 32.0], [1.75, 1.74, 32.1], [3.71, 0.28, 31.85], [0.17, 6.26, 31.73], [5.14, 9.95, 31.47], [1.18, 4.28, 31.75], [0.48, 10.08, 31.58], [3.8, 3.38, 31.26], [2.88, 9.76, 31.5], [6.18, 3.55, 31.68], [1.67, 10.06, 30.62], [5.14, 3.67, 30.54], [1.58, 8.98, 29.51], [5.3, 2.54, 29.48], [1.76, 11.44, 29.86], [5.16, 5.04, 29.88], [2.71, 1.69, 30.18]], "relaxed_positions_A": [[1.8, 5.08, 7.29], [3.54, 2.08, 7.29], [5.28, 5.09, 7.29], [5.12, 0.9, 7.9], [3.54, 4.08, 7.87], [1.97, 0.91, 7.91], [7.08, 4.3, 7.91], [5.32, 1.03, 10.06], [3.54, 4.09, 10.09], [1.76, 1.03, 10.06], [0.0, 4.07, 10.06], [1.79, 5.1, 10.74], [3.54, 2.06, 10.74], [5.29, 5.1, 10.74], [0.0, 2.04, 10.76], [1.77, 5.11, 12.91], [3.54, 2.04, 12.91], [5.31, 5.11, 12.91], [7.08, 2.04, 12.91], [5.31, 1.02, 13.6], [3.54, 4.09, 13.6], [1.77, 1.02, 13.6], [7.08, 4.09, 13.6], [5.31, 1.02, 15.77], [3.54, 4.09, 15.77], [1.77, 1.02, 15.77], [7.08, 4.09, 15.77], [1.77, 5.11, 16.46], [3.54, 2.04, 16.46], [5.31, 5.11, 16.46], [7.08, 2.04, 16.46], [1.77, 5.11, 18.63], [3.54, 2.04, 18.63], [5.31, 5.11, 18.63], [7.08, 2.04, 18.63], [5.31, 1.02, 19.33], [3.54, 4.09, 19.33], [1.77, 1.02, 19.33], [7.08, 4.09, 19.33], [5.31, 1.02, 21.49], [3.54, 4.09, 21.49], [1.77, 1.02, 21.49], [7.08, 4.09, 21.49], [1.77, 5.11, 22.19], [3.54, 2.04, 22.19], [5.31, 5.11, 22.19], [7.08, 2.04, 22.19], [1.75, 5.15, 24.34], [3.6, 2.03, 24.41], [5.3, 5.17, 24.33], [0.02, 2.06, 24.33], [5.41, 0.94, 25.02], [3.52, 4.15, 24.96], [1.76, 1.04, 25.04], [7.06, 4.12, 24.99], [5.5, 0.89, 27.22], [3.52, 4.12, 27.12], [1.8, 1.12, 27.24], [6.99, 4.14, 27.1], [1.7, 4.95, 28.0], [3.75, 2.06, 27.39], [5.27, 5.2, 27.76], [0.02, 2.23, 28.07], [1.3, 3.37, 29.61], [5.34, 11.22, 7.29], [0.0, 8.21, 7.29], [1.74, 11.22, 7.29], [1.58, 7.03, 7.9], [0.0, 10.22, 7.87], [5.51, 7.04, 7.91], [3.54, 10.44, 7.91], [1.78, 7.16, 10.06], [7.08, 10.22, 10.09], [5.3, 7.16, 10.06], [3.54, 10.2, 10.06], [5.33, 11.23, 10.74], [0.0, 8.2, 10.74], [1.75, 11.23, 10.74], [3.54, 8.17, 10.76], [5.31, 11.24, 12.91], [0.0, 8.18, 12.91], [1.77, 11.24, 12.91], [3.54, 8.18, 12.91], [1.77, 7.15, 13.6], [7.08, 10.22, 13.6], [5.31, 7.15, 13.6], [3.54, 10.22, 13.6], [1.77, 7.15, 15.77], [7.08, 10.22, 15.77], [5.31, 7.15, 15.77], [3.54, 10.22, 15.77], [5.31, 11.24, 16.46], [0.0, 8.18, 16.46], [1.77, 11.24, 16.46], [3.54, 8.18, 16.46], [5.31, 11.24, 18.63], [0.0, 8.18, 18.63], [1.77, 11.24, 18.63], [3.54, 8.18, 18.63], [1.77, 7.15, 19.33], [7.08, 10.22, 19.33], [5.31, 7.15, 19.33], [3.54, 10.22, 19.33], [1.77, 7.15, 21.49], [7.08, 10.22, 21.49], [5.31, 7.15, 21.49], [3.54, 10.22, 21.49], [5.31, 11.24, 22.19], [0.0, 8.18, 22.19], [1.77, 11.24, 22.19], [3.54, 8.18, 22.19], [5.31, 11.2, 24.32], [0.03, 8.13, 24.36], [1.75, 11.27, 24.33], [3.5, 8.14, 24.36], [1.76, 7.15, 25.25], [0.01, 10.18, 25.0], [5.3, 7.21, 25.1], [3.51, 10.2, 24.99], [1.75, 7.09, 27.48], [0.02, 10.22, 27.11], [5.27, 7.24, 27.27], [3.46, 10.26, 27.1], [5.29, 11.06, 27.91], [6.97, 8.33, 28.19], [1.73, 11.28, 27.72], [3.54, 8.34, 28.17], [5.21, 9.39, 29.35], [6.5, 7.02, 48.54], [5.71, 9.01, 48.64], [2.91, 3.84, 48.45], [4.7, 11.35, 48.72], [1.28, 5.79, 48.49], [5.21, 10.29, 47.84], [1.88, 4.65, 47.65], [6.43, 10.7, 46.89], [2.8, 5.15, 46.45], [4.17, 9.8, 46.75], [0.77, 3.86, 46.93], [1.44, 10.16, 46.64], [4.48, 3.73, 46.8], [0.3, 7.81, 46.67], [3.66, 1.75, 46.58], [1.91, 12.24, 46.52], [5.59, 6.21, 46.72], [6.44, 7.04, 45.68], [2.8, 0.88, 45.67], [5.58, 7.96, 44.84], [1.92, 1.74, 44.73], [3.66, 0.03, 44.7], [0.12, 6.15, 44.72], [4.99, 10.18, 44.68], [1.38, 3.93, 44.63], [0.62, 10.07, 44.62], [4.04, 3.91, 44.57], [2.93, 9.36, 44.37], [6.38, 3.23, 44.42], [1.68, 9.65, 43.54], [5.15, 3.53, 43.56], [1.21, 8.42, 42.73], [4.75, 2.29, 42.73], [1.85, 10.79, 42.52], [5.39, 4.66, 42.52], [6.64, 6.95, 42.48], [3.1, 0.82, 42.48], [5.36, 9.23, 42.43], [1.82, 3.1, 42.43], [4.77, 11.6, 42.23], [1.23, 5.47, 42.23], [5.15, 10.36, 41.41], [1.61, 4.23, 41.41], [6.42, 10.65, 40.58], [2.88, 4.51, 40.58], [4.06, 9.98, 40.38], [0.52, 3.84, 40.38], [1.46, 9.94, 40.34], [5.0, 3.81, 40.34], [0.09, 7.71, 40.3], [3.63, 1.58, 40.3], [1.91, 12.11, 40.09], [5.45, 5.97, 40.09], [6.32, 6.95, 39.27], [2.78, 0.82, 39.27], [5.45, 7.9, 38.43], [1.91, 1.77, 38.43], [3.66, 0.07, 38.25], [0.12, 6.2, 38.25], [5.0, 10.08, 38.2], [1.45, 3.95, 38.2], [0.53, 10.05, 38.15], [4.07, 3.92, 38.15], [2.88, 9.39, 37.97], [6.42, 3.26, 37.97], [1.62, 9.66, 37.13], [5.16, 3.53, 37.13], [1.21, 8.42, 36.31], [4.75, 2.29, 36.31], [1.85, 10.79, 36.1], [5.39, 4.66, 36.1], [6.64, 6.95, 36.06], [3.1, 0.82, 36.06], [5.36, 9.23, 36.01], [1.82, 3.1, 36.01], [4.77, 11.6, 35.81], [1.23, 5.47, 35.81], [5.14, 10.35, 34.96], [1.6, 4.23, 34.99], [6.44, 10.61, 34.17], [2.86, 4.51, 34.13], [4.02, 9.99, 33.99], [0.46, 3.87, 34.0], [1.49, 9.93, 33.94], [5.0, 3.82, 34.0], [0.04, 7.65, 33.85], [3.52, 1.67, 33.96], [1.93, 12.08, 33.72], [5.4, 5.9, 33.52], [6.29, 6.93, 32.76], [2.77, 0.82, 32.92], [5.35, 7.88, 32.0], [1.74, 1.74, 32.11], [3.71, 0.27, 31.86], [0.15, 6.26, 31.73], [5.14, 9.96, 31.5], [1.17, 4.3, 31.75], [0.48, 10.05, 31.59], [3.8, 3.4, 31.27], [2.88, 9.76, 31.51], [6.19, 3.54, 31.68], [1.67, 10.05, 30.63], [5.15, 3.66, 30.55], [1.59, 8.97, 29.52], [5.28, 2.54, 29.48], [1.74, 11.43, 29.88], [5.18, 5.03, 29.88], [2.7, 1.71, 30.2]], "largest_force_eV_per_A": 0.058}, "notes_on_the_results": {"warnings": ["InN's bare levels, and so the dipole, are those of its partly filled plane, and may be far from a real surface's. So may the line-up, where the crystals hardly bond.", "r²SCAN all but closes InN's gap, so its edges are less sure.", "Alone, the slab of BiPO₄ has states deep in its gap, as a face that isn't fully reconstructed does. Its bare levels, the dipole and the work may therefore be far from a real surface's, and so may the line-up where the crystals hardly bond.", "The joined cell has rearranged, moving an atom of N in InN by 2.2 Å, and another search could end elsewhere.", "Alone, the slab of InN has rearranged, moving an atom of N by 2.2 Å. Its bare levels are that slab's, and the work is measured against it.", "Alone, the slab of BiPO₄ has rearranged, moving an atom of O by 1.7 Å. Its bare levels are that slab's, and the work is measured against it.", "The comparison with measurements had no search of the whole zone, and took every spin–orbit shift from r²SCAN, so it doesn't test how the edges of InN and BiPO₄ are found here."], "why_null": "Values of bare_ionisation_energy_eV and bare_electron_affinity_eV that aren't known to be sound are left out."}, "run_times": ["structure search with the learned potential PET-MAD and D3 (236 atoms): 986 s on 16 vCPUs (AMD EPYC).", "r²SCAN+rVV10 potentials and edges of a bulk crystal in our DFT code, 2 runs (4 to 18 atoms): 4 to 7 s each on 16 vCPUs (AMD EPYC).", "HSE06 band edges of a bulk crystal in our DFT code, 2 runs (4 to 18 atoms): 6 to 23 s each on 16 vCPUs (AMD EPYC).", "r²SCAN+rVV10 relaxation of a slab in our DFT code, 5 runs (108 to 236 atoms): 160 to 904 s each on 16 vCPUs (Intel Xeon).", "r²SCAN+rVV10 single point of a slab in our DFT code, 5 runs (108 to 236 atoms): 87 to 660 s each on 16 vCPUs (Intel Xeon).", "HSE06 band edges of InN, at listed points and over the zone, in our DFT code (4 atoms): 10 s on 16 vCPUs (AMD EPYC).", "HSE06 band edges of InN over the zone, without and with spin–orbit coupling, each started from r²SCAN, in our DFT code (4 atoms): 100 s on 16 vCPUs (Intel Xeon).", "HSE06 band edges of BiPO₄, at listed points and over the zone, in our DFT code (18 atoms): 28 s on 16 vCPUs (AMD EPYC).", "HSE06 band edges of BiPO₄ over the zone, without and with spin–orbit coupling, each started from r²SCAN, in our DFT code (18 atoms): 442 s on 16 vCPUs (Intel Xeon)."]}